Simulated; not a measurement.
{"reaction": "TiF4 + Al(CH3)3 → Ti(CH3)F3 + Al(CH3)2F", "what": "Exchange of ligands in the gas: F on Ti changes places with CH3 on the Al of Al(CH3)3.", "about": "One reaction of two uncharged molecules in the gas. The first is a precursor for atomic layer or chemical vapour deposition, a fragment of one or the product of its earlier exchanges, and the other a co-reactant, etchant, by-product or radical that it may meet. Such reactions run where doses overlap, and are only analogues of those on a surface. The reaction was listed by rule, so the same pair may react faster in another way, and its molecules may never have been made. Each is taken as a monomer, though some, such as BH3 and many of Al's, dimerise. Formulas show which atoms are joined, and no multiple bonds.", "method": {"program": "PySCF 2.15.1, in Gaussian basis sets with density fitting. Elements beyond Kr have scalar-relativistic core potentials, and lighter ones no relativity.", "search": "The learned potential OrbMol-v2 searched each molecule's shapes, conformers and spins. It sought the path from random guesses with the bonds half made, and by drawing the free molecules together, and followed each saddle down on both sides. Isomers of one complex are taken to interconvert freely.", "structures": "The lowest few forms of each molecule and the lowest path's saddles were relaxed in ωB97X-D3(BJ), in def2-TZVP with def2-SVP on C and H. So were that path's intermediates, and the reactants' complex and the deepest one where the potential binds them by over 34 kJ/mol, in one whole spin. That functional also gave the harmonic vibrations (by finite differences), the dipoles, the Mayer bond orders and the Hirshfeld charges, whose free atoms are spherical, spin-restricted Hartree–Fock ones.", "energies": "Single points on those structures in def2-TZVPD, with no counterpoise correction. ωB97M-V is the main method, and each molecule has the spin that is lowest in it. Open shells are unrestricted, and so is a singlet saddle, pair's complex or molecule with a partly filled d shell, where ωB97X-D3(BJ) finds that lower. Those states were tested for stability only in that functional, from which the others start. The d⁰ molecules of Cr, Ru and Os were tested too, unless a doubt says otherwise, but are taken as open shells only where all four functionals prefer that by 8 kJ/mol or more, since exact exchange favours it. Other singlet molecules are restricted and untested. r²SCAN has no exact exchange, and usually puts barriers too low. Spin–orbit coupling is left out, but for the levels of free O, OH and halogen atoms, which are from separate first-order PBE0 runs in our DFT code.", "CCSD(T)": "On restricted Hartree–Fock orbitals with a frozen core, in def2-TZVPP, plus MP2's change on going to def2-QZVPP. It isn't extrapolated to a complete basis. Transition metals' outer s and p shells, and the d shells of Ga to Br and In to I, are correlated in these valence bases with no counterpoise correction, which overbinds their saddles and complexes (by up to 26 kJ/mol, or 39%, in a few tests in MP2).", "thermal_terms": "Ideal gases at 1 bar, of rigid rotors with unscaled harmonic vibrations, each in one conformer. The entropy of modes under about 100 cm⁻¹ is damped by Grimme's formula. All the methods share these terms.", "rates": "Transition-state theory from the free reactants over each saddle, with Eckart's tunnelling. That is in series with their meeting, as hard spheres 5 Å across, and with the products' parting, by detailed balance with such a meeting (or for a single product, with its falling apart at kT/h). They're forward rates, in the limit of high pressure, with any complex in a steady state. An error of 10 kJ/mol changes one eightfold at 300 °C. The shared entropies' error can be tenfold too, and isn't in the spread."}, "known_errors": ["Against measurements on small molecules, ωB97M-V missed three of our five marks. Its reaction enthalpies are off by 7 kJ/mol on average (8%) in 27 cases with no transition metal, which passed, and by 20 (24%) in 14 with one, which missed. Its 16 rates of abstraction are off threefold on average, which passed. Its 12 other rates are off twentyfold, and their changes between like cases by 106%, which missed. The worst are its only two of transition metals: Ti(NMe2)4 with NH3 is ten million times too slow, for no known reason, and Fe(CO)4 with H2, which changes spin, 20,000 times too fast. Its 20 activation energies are off by 7 kJ/mol (42%), which missed. In that order CCSD(T), which lacks that Ti case, is off by 6%, 16%, elevenfold, eightfold and 21%. Four more cases have no calculated rate. Nearly all the rates are of silanes and germanes, and none is of Mo, W, Ru, Rh or Ir, nor of an exchange between centres, a silylation, an addition to an oxo or a transfer of O.", "In 47 random cases with a rate, most of them small, a separate search from other random starts gave one over ten times higher in 1 (2%), by 300,000 times, and over ten times lower in 2.", "DFT refines only the potential's lowest saddle for a stage, unless that fails. "], "molecules": {"TiF4": {"spin": "singlet", "reacting_bonds": ["Ti–F 1.74 Å, order 0.98"], "dipole_D": 0.0, "symmetry_number": 12}, "Al(CH3)3": {"spin": "singlet", "reacting_bonds": ["Al–C 1.96 Å, order 1.05"], "dipole_D": 0.01, "symmetry_number": 6}, "Ti(CH3)F3": {"spin": "singlet", "reacting_bonds": ["Ti–C 2.03 Å, order 1.15"], "dipole_D": 1.6, "symmetry_number": 3}, "Al(CH3)2F": {"spin": "singlet", "reacting_bonds": ["Al–F 1.67 Å, order 1.06"], "charges_e": ["Al +0.65"], "dipole_D": 1.97, "symmetry_number": 2}}, "reaction_enthalpy_at_298_K_kJ_mol": {"ωB97M-V": -16.5, "PW6B95-D3(BJ)": -16.8, "PBE0-D3(BJ)": -10.6, "r²SCAN-D4": -6.5, "CCSD(T)": -23.0, "range": "16.5 kJ/mol, 112% of their mean size", "signs": "agree"}, "of_which_zero_point_kJ_mol": -0.5, "reaction_entropy_at_298_K_J_mol_K": 23.2, "ωB97M-V_reaction_free_energy_at_1_bar_kJ_mol": {"100 °C": -25.3, "200 °C": -27.9, "300 °C": -30.6, "400 °C": -33.4}, "paths": [{"whole_spin": "singlet", "tries": 128, "path": "The lowest found. A lower one may exist.", "stages": [{"no_barrier": "On the potential the free reactants can fall together into an intermediate with both the old and the new bonds with no barrier. ωB97X-D3(BJ) single points at 23 places on that approach, from +2 to -86 kJ/mol over those molecules in their lowest spins, show none over 4 kJ/mol, though one between two of them wouldn't show, and that functional and basis tend to bind more than ωB97M-V does."}, {"saddle_between": "an intermediate with both the old and the new bonds and the products' complex, by descents on the potential, whose saddle is like this one", "imaginary_mode_cm-1": "61i", "enthalpy_over_the_free_reactants_at_298_K_kJ_mol": {"ωB97M-V": -48.7, "PW6B95-D3(BJ)": -48.5, "PBE0-D3(BJ)": -37.4, "r²SCAN-D4": -41.4, "CCSD(T)": -54.8, "range": "17.4 kJ/mol, 38% of their mean size", "signs": "agree"}, "of_which_zero_point_kJ_mol": 4.8, "entropy_at_298_K_J_mol_K": -157.3, "parting": ["Ti–F 2.23 Å, order 0.23", "Al–C 3.28 Å, order 0.05"], "forming": ["Ti–C 2.07 Å, order 1.11", "Al–F 1.71 Å, order 0.81"], "charge_on_the_first_reactants_atoms_e": -0.27, "structure_Å": "Ti 0.00 0.00 0.00; F 0.96 -1.47 0.15; F -1.30 1.81 -0.15; F 0.01 0.58 1.69; F 0.77 0.77 -1.39; Al -2.65 1.99 0.88; C -2.28 2.56 2.68; H -1.34 3.13 2.73; H -2.15 1.68 3.33; H -3.10 3.17 3.10; C -4.35 1.67 0.01; H -4.84 0.78 0.43; H -5.04 2.52 0.16; H -4.24 1.51 -1.08; C -1.81 -0.91 -0.40; H -2.50 -0.83 0.46; H -2.28 -0.45 -1.28; H -1.64 -1.98 -0.58"}], "lowest_complexes_found": [{"what": "the products' complex", "enthalpy_over_the_free_reactants_at_298_K_kJ_mol": {"ωB97M-V": -133.3, "PW6B95-D3(BJ)": -133.5, "PBE0-D3(BJ)": -120.6, "r²SCAN-D4": -126.1, "range": "12.9 kJ/mol, 10% of their mean size", "signs": "agree"}, "entropy_at_298_K_J_mol_K": -153.1, "parting": ["Ti–F 2.03 Å, order 0.39", "Al–C 3.97 Å, order 0.00"], "forming": ["Ti–C 2.02 Å, order 1.21", "Al–F 1.81 Å, order 0.59"], "other_bonds_between_the_two": ["F–Al 1.84 Å, order 0.54"], "charge_on_the_first_reactants_atoms_e": -0.14}, {"what": "an intermediate with both the old and the new bonds", "enthalpy_over_the_free_reactants_at_298_K_kJ_mol": {"ωB97M-V": -61.6, "PW6B95-D3(BJ)": -64.2, "PBE0-D3(BJ)": -59.2, "r²SCAN-D4": -66.9, "range": "7.7 kJ/mol, 12% of their mean size", "signs": "agree"}, "entropy_at_298_K_J_mol_K": -163.5, "parting": ["Ti–F 2.02 Å, order 0.38", "Al–C 2.21 Å, order 0.42"], "forming": ["Ti–C 2.21 Å, order 0.78", "Al–F 1.77 Å, order 0.63"], "charge_on_the_first_reactants_atoms_e": -0.14}]}], "rates": {"°C": [100, 200, 300, 400], "log10_rate_constant_cm3_per_molecule_and_s": {"ωB97M-V": [-9.5, -9.6, -10.1, -10.5], "PW6B95-D3(BJ)": [-9.5, -9.6, -10.1, -10.5], "PBE0-D3(BJ)": [-9.8, -10.4, -11.0, -11.4], "r²SCAN-D4": [-9.6, -10.1, -10.6, -11.1], "CCSD(T)": [-9.5, -9.5, -9.7, -10.1], "range": [0.3, 0.9, 1.3, 1.3]}, "ωB97M-V_log10_chance_per_collision": [0.0, -0.2, -0.7, -1.2], "ωB97M-V_limited_at_300_°C_by": "a saddle", "ωB97M-V_tunnelling_factor_at_the_highest_saddle": [1.0, 1.0, 1.0, 1.0]}, "doubts": ["Some of these results are doubtful; see the notes after them."], "notes_on_the_results": {"doubts": ["Its highest saddle lies below the free reactants in electronic energy, where transition-state theory overstates the rate."]}, "run_times": ["search over shapes, conformers and spins, with the learned potential OrbMol-v2, 4 runs (5 to 13 atoms): 16 to 26 s each on 4 vCPUs (AMD EPYC).", "ωB97X-D3(BJ) relaxations and vibrations, and single points in four functionals, in PySCF, 2 runs (5 to 8 atoms): 105 to 172 s each on 8 vCPUs (AMD EPYC).", "ωB97X-D3(BJ) relaxations and vibrations, and single points in four functionals, in PySCF, 2 runs (10 to 13 atoms): 127 to 320 s each on 4 vCPUs (AMD EPYC).", "search for a reaction's path, with the learned potential OrbMol-v2, 2 runs (18 atoms): 562 to 636 s each on 16 vCPUs (AMD EPYC).", "ωB97X-D3(BJ) single points along a path, in PySCF (18 atoms): 443 s on 8 vCPUs (AMD EPYC).", "ωB97X-D3(BJ) saddle search and vibrations, and single points in four functionals, in PySCF (18 atoms): 1,469 s on 8 vCPUs (AMD EPYC).", "ωB97X-D3(BJ) relaxation of a complex, its vibrations, and single points in four functionals, in PySCF, 2 runs (18 atoms): 1,394 to 1,526 s each on 8 vCPUs (AMD EPYC).", "CCSD(T) in a triple-zeta basis, and MP2 in that and a quadruple-zeta one, in PySCF (18 atoms): 5,021 s on 32 vCPUs (AMD EPYC).", "CCSD(T) in a triple-zeta basis, and MP2 in that and a quadruple-zeta one, in PySCF, 4 runs (5 to 13 atoms): 162 to 410 s each on 8 vCPUs (AMD EPYC)."]}